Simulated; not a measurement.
{"series": "Wet etching of Si(NH₂)₂F–NHSiH₃ by H₃O⁺ (hydrolysis)", "what_changes": "the number of explicit waters", "about": "These values are gathered from the members' own records, and the series may have further members that aren't given here. A pair of members is compared in the methods that have both. The methods disagree on it if two put it in opposite orders, each by more than any stated margin, and it's otherwise too close to tell if one is within that margin. Signs are counted likewise. A percentage is null where the mean size is within the margin. Agreement between methods doesn't show that they're right.", "quantities": [{"quantity": "the free-energy barrier at 25 °C, in kJ/mol, as the largest rise from the separate reactants, their complex or an intermediate", "methods_and_checks": ["Each cluster is a free molecule, whose name gives the bond that breaks after a dash, or as atoms 1 and 2 of its SMILES, and one step's rate isn't a film's etch rate. The functionals' values are def2-TZVPD single points by PySCF 2.15.1, in SMD water unless another continuum is named, on B3LYP-D4's structures, which a learned potential proposed, and with B3LYP-D4's vibrations. Any CCSD(T) is Psi4 1.11's DLPNO, with MP2's correction to the basis limit and ωB97M-V's solvation. The separate reactants are the cluster alone, and the etchant with its waters, each at 1 mol/L but for water, which is pure. Every method's barrier is along the path whose top is the lowest found by ωB97M-V, though it may start from a minimum beside that path, and every method's highest free energy is on that same path, which needn't be the lowest by the other methods. These calculations missed their check against measurements. ωB97M-V's barriers are 13 kJ/mol (17%) off on average for molecules in water, and order 49 of 53 clearly different pairs rightly, but its differences are about as far off as the measured ones are large. Against films' etch rates it's 27 kJ/mol (30%) off for Si, Ge and their compounds, and 44 (54%) too low for metals' oxides. It orders only 24 of 35 clear pairs of films rightly, and wrongly makes nitride faster than silica in dilute HF, and Ge slower than Si in H₂O₂.", {"for": ["no further water molecules", "1 further water molecule"], "about": "The continuum alone hydrates a small ion too weakly, so with few waters the separate reactants lie too high, by tens of kJ/mol where there are none, and the levels above them are too low. The barrier can still be much higher, with so little water to carry a proton or hydrate the group that leaves."}, "Water's own path also runs in such a bath, so a barrier above water's doesn't mean that this etchant slows the step."]}, {"quantity": "the path's highest free energy above the separate reactants at 25 °C, in kJ/mol", "methods_and_checks": ["Each cluster is a free molecule, whose name gives the bond that breaks after a dash, or as atoms 1 and 2 of its SMILES, and one step's rate isn't a film's etch rate. The functionals' values are def2-TZVPD single points by PySCF 2.15.1, in SMD water unless another continuum is named, on B3LYP-D4's structures, which a learned potential proposed, and with B3LYP-D4's vibrations. Any CCSD(T) is Psi4 1.11's DLPNO, with MP2's correction to the basis limit and ωB97M-V's solvation. The separate reactants are the cluster alone, and the etchant with its waters, each at 1 mol/L but for water, which is pure. Every method's barrier is along the path whose top is the lowest found by ωB97M-V, though it may start from a minimum beside that path, and every method's highest free energy is on that same path, which needn't be the lowest by the other methods. These calculations missed their check against measurements. ωB97M-V's barriers are 13 kJ/mol (17%) off on average for molecules in water, and order 49 of 53 clearly different pairs rightly, but its differences are about as far off as the measured ones are large. Against films' etch rates it's 27 kJ/mol (30%) off for Si, Ge and their compounds, and 44 (54%) too low for metals' oxides. It orders only 24 of 35 clear pairs of films rightly, and wrongly makes nitride faster than silica in dilute HF, and Ge slower than Si in H₂O₂.", {"for": ["no further water molecules", "1 further water molecule"], "about": "The continuum alone hydrates a small ion too weakly, so with few waters the separate reactants lie too high, by tens of kJ/mol where there are none, and the levels above them are too low. The barrier can still be much higher, with so little water to carry a proton or hydrate the group that leaves."}, "Water's own path also runs in such a bath, so a barrier above water's doesn't mean that this etchant slows the step."], "members": [{"member": "no further water molecules", "ωB97M-V": -1.5, "PBE0-D3(BJ)": -15.9, "r²SCAN-D4": -17.9, "LC-ωPBE-D3(BJ)": -10.5, "CCSD(T)": 0.8, "ωB97M-V in C-PCM": -26.7}, {"member": "1 further water molecule", "ωB97M-V": -9.0, "PBE0-D3(BJ)": -12.1, "r²SCAN-D4": -10.5, "LC-ωPBE-D3(BJ)": -11.5, "CCSD(T)": -7.5, "ωB97M-V in C-PCM": -17.4}, {"member": "2 further water molecules", "ωB97M-V": -6.8, "PBE0-D3(BJ)": -4.8, "r²SCAN-D4": -3.8, "LC-ωPBE-D3(BJ)": -4.9, "CCSD(T)": -7.7, "ωB97M-V in C-PCM": -15.4}, {"member": "3 further water molecules", "ωB97M-V": 12.1, "PBE0-D3(BJ)": 9.5, "r²SCAN-D4": 9.9, "LC-ωPBE-D3(BJ)": 14.4, "CCSD(T)": 12.0, "ωB97M-V in C-PCM": 5.2}, {"member": "4 further water molecules", "ωB97M-V": 12.9, "PBE0-D3(BJ)": 15.4, "r²SCAN-D4": 13.5, "LC-ωPBE-D3(BJ)": 14.8, "ωB97M-V in C-PCM": 13.1}, {"member": "6 further water molecules", "ωB97M-V": 13.7, "PBE0-D3(BJ)": 19.5, "r²SCAN-D4": 15.5, "LC-ωPBE-D3(BJ)": 20.9, "ωB97M-V in C-PCM": 11.0}], "agreement": {"margin": 4.0, "all methods": {"on_each_member's_sign": {"agree": 4, "disagree": 0, "too_close_to_tell": 2}, "on_each_pair's_order": {"agree": 9, "disagree": 2, "too_close_to_tell": 4}}, "PBE0-D3(BJ) against ωB97M-V": {"on_each_member's_sign": {"agree": 5, "disagree": 0, "too_close_to_tell": 1}, "on_each_pair's_order": {"agree": 9, "disagree": 1, "too_close_to_tell": 5}, "mean_difference": -1.63, "mean_absolute_difference_as_percent_of_the_mean_size": 54.3, "mean_absolute_difference_in_changes_between_members_as_percent_of_their_mean_size": 65.7}, "r²SCAN-D4 against ωB97M-V": {"on_each_member's_sign": {"agree": 4, "disagree": 0, "too_close_to_tell": 2}, "on_each_pair's_order": {"agree": 9, "disagree": 2, "too_close_to_tell": 4}, "mean_difference": -2.45, "mean_absolute_difference_as_percent_of_the_mean_size": 45.5, "mean_absolute_difference_in_changes_between_members_as_percent_of_their_mean_size": 59.7}, "LC-ωPBE-D3(BJ) against ωB97M-V": {"on_each_member's_sign": {"agree": 5, "disagree": 0, "too_close_to_tell": 1}, "on_each_pair's_order": {"agree": 9, "disagree": 1, "too_close_to_tell": 5}, "mean_difference": 0.3, "mean_absolute_difference_as_percent_of_the_mean_size": 44.3, "mean_absolute_difference_in_changes_between_members_as_percent_of_their_mean_size": 51.2}, "ωB97M-V in C-PCM against ωB97M-V": {"on_each_member's_sign": {"agree": 5, "disagree": 0, "too_close_to_tell": 1}, "on_each_pair's_order": {"agree": 9, "disagree": 2, "too_close_to_tell": 4}, "mean_difference": -8.6, "mean_absolute_difference_as_percent_of_the_mean_size": 92.9, "mean_absolute_difference_in_changes_between_members_as_percent_of_their_mean_size": 78.5}, "CCSD(T) against ωB97M-V": {"on_each_member's_sign": {"agree": 3, "disagree": 0, "too_close_to_tell": 1}, "on_each_pair's_order": {"agree": 5, "disagree": 0, "too_close_to_tell": 1}, "mean_difference": 0.7, "mean_absolute_difference_as_percent_of_the_mean_size": 16.3, "mean_absolute_difference_in_changes_between_members_as_percent_of_their_mean_size": 16.3}}}]}